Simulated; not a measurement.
{"material": "P6₃/mmc LaSeF(10-10) on Fd-3m Si(110)", "family": "junctions of semiconductors and insulators", "design": {"substrate": "Si", "film": "LaSeF", "fit": 1}, "method": "One abrupt interface between two stoichiometric slabs in vacuum, at 0 K, with the film strained to the substrate. Indices are on the axes of each space group's standard setting. Each crystal was relaxed beforehand in r²SCAN+rVV10 in VASP. The learned potential PET-MAD ranked its faces and endings, and with D3 chose the arrangement, and but for magnetic metals and some other magnets set the film's thinning and inner displacements and each slab's far face, which DFT holds as they are. r²SCAN+rVV10 in our DFT code (PAW, 480 eV, dipole correction) relaxed up to 6 Å on each side of the interface, and the same atoms of each slab alone, for up to three pairs of endings. The values are those of the pair with the highest work of separation less the cost of its two cuts, which is the potential's less what the bare slabs gain in DFT. Band edges are those of the unstrained bulk crystals in HSE06, plus any spin–orbit shift from r²SCAN in VASP, lined up by the atoms' potentials in each slab's middle, and followed to the interface along any field there.", "check_against_measurements": {"summary": "The valence offsets were compared with published measurements on 103 pairs, whatever face was measured, and the conduction offsets on 40, many of them derived from measured gaps. They were 0.91 and 0.93 eV off (root mean square). Half of the valence offsets were within 0.38 eV, but 19 missed by over 1 eV, and the worst by 3.9 eV. Sorted afterwards, those with a face that is said to be made neutral by a partly filled plane, or with a warning of a field, did no better than predicting no change, and those with a gap of over 6 eV were about 1.2 eV off. The work and the dipole are unchecked. About a fifth of the library was added after this comparison: most of its magnets, ordered alloys and semimetals, every crystal of over 24 atoms, and those with Pr, Nd or a noble gas.", "properties": {"valence offset": {"bar": "missed, with a mean error in a change of 0.92 eV, against a bar of 0.35 and 1.76 for predicting no change", "least_change_taken_as_resolved": "0.95 eV"}, "conduction offset": {"bar": "missed, with a mean error in a change of 0.70 eV, against a bar of 0.35 and 1.42 for predicting no change", "least_change_taken_as_resolved": "0.95 eV"}}}, "known_limit": "Our DFT code often warns that a k-mesh, which is shifted off Γ, lacks the crystal's symmetry. For 107 bulk crystals with that warning, the HSE06 gaps were within 0.1 eV of VASP's. Its effect on the slabs is untested.", "warnings": ["Nothing tests how far the two crystals would react in time, or whether this interface could be grown. Other faces, endings or oxygen contents can give very different values."], "caution": "Some of these results are doubtful; see the notes after them.", "substrate": {"formula": "Si", "space_group": "Fd-3m", "lattice_lengths_A": [5.431, 5.431, 5.431], "face": "(110)", "cells_in_the_ending": 1, "outer_planes_before_relaxing": "Si₂, Si₂ at 1.9 Å", "hse06_gap_eV": 1.12, "r2scan_rvv10_gap_without_spin_orbit_coupling_eV": 0.72, "spin_orbit_coupling_included": false, "bare_ionisation_energy_eV": 5.53, "bare_electron_affinity_eV": 4.42}, "film": {"formula": "LaSeF", "space_group": "P6_3/mmc", "lattice_lengths_A": [4.205, 4.205, 8.193], "face": "(10-10)", "cells_in_the_ending": 1, "outer_planes_before_relaxing": "F, La at 1.2 Å, Se₂ at 2.4 Å", "on_the_relaxed_bare_face": "each element's outermost atom lies at a depth of 0.0 Å for F, 1.2 Å for La and 2.3 Å for Se", "note": "The lattice lengths are the unstrained crystal's, and the bare levels the strained film's.", "hse06_gap_eV": 2.45, "r2scan_rvv10_gap_without_spin_orbit_coupling_eV": 2.08, "spin_orbit_coupling_included": true, "bare_ionisation_energy_eV": 5.4, "bare_electron_affinity_eV": 2.95}, "fit": "3 cells of LaSeF(10-10) on 5 of Si(110), with [1-21-3] along [1-11], in 104.3 Å² and 220 atoms; the film is strained by +2.9% and −1.9% in the plane and −0.3% along its normal", "values": {"valence_offset_eV": -1.28, "conduction_offset_eV": 0.05, "work_of_separation_J_per_m2": 0.74, "shortest_distance_across_A": 1.67, "interface_dipole_eV": -1.42, "alignment": "between types I and II, as the two conduction edges are nearly level"}, "standard_errors": {}, "definitions": {"valence_offset_eV": "The film's valence edge less the substrate's.", "conduction_offset_eV": "The film's conduction edge less the substrate's.", "work_of_separation_J_per_m2": "The energy to part the interface into two relaxed slabs, with the film still strained.", "shortest_distance_across_A": "The shortest distance between an atom of the substrate and one of the film.", "interface_dipole_eV": "How far joining raises the film's levels against the substrate's, from where a common vacuum level puts them."}, "search": ["the learned potential PET-MAD, with D3's dispersion, relaxed 32 placings, and has a work of separation of 0.82 J/m² for this one", "Si ends, before relaxing and in one cell of its face, in Si₂, Si₂ at 1.9 Å", "LaSeF ends, before relaxing and in one cell of its face, in F, La at 1.2 Å, Se₂ at 2.4 Å", "the far face of Si, away from the interface, is capped with hydrogen, which the count of atoms includes"], "other_endings": [], "bonding": "shortest distance across 1.67 Å (F–Si, the film's atom first); contacts within 1.17 times their covalent radii and 0.7 Å of both atoms' shortest: F–Si 2.9 per nm² at 1.67–1.75 Å, La–Si 4.8 per nm² at 3.05–3.56 Å", "structure": {"cell_A": [[-7.681, 5.431, 0.0], [-3.84, -10.862, 0.0], [0.0, 0.0, 57.6]], "symbols": "Si Si Si Si Si Si Si Si Si Si Si Si Si Si Si Si Si Si Si Si Si Si Si Si H H Si Si Si Si Si Si Si Si Si Si Si Si Si Si Si Si Si Si Si Si Si Si Si Si H H Si Si Si Si Si Si Si Si Si Si Si Si Si Si Si Si Si Si Si Si Si Si Si Si H H Si Si Si Si Si Si Si Si Si Si Si Si Si Si Si Si Si Si Si Si Si Si Si Si H H Si Si Si Si Si Si Si Si Si Si Si Si Si Si Si Si Si Si Si Si Si Si Si Si H H F La Se Se La F La F Se Se La F La F Se Se La F La F Se Se La F La F Se Se La F F La Se Se La F La F Se Se La F La F Se Se La F La F Se Se La F La F Se Se La F F La Se Se La F La F Se Se La F La F Se Se La F La F Se Se La F La F Se Se La F", "substrate_atoms": 130, "positions_from_the_learned_potential_A": [[-7.67, -4.08, 8.46], [-5.75, -5.41, 8.46], [-5.75, -1.35, 10.36], [-7.67, -2.71, 10.36], [-7.68, -4.07, 12.27], [-5.76, -5.43, 12.27], [-5.76, -1.36, 14.19], [-7.68, -2.72, 14.19], [-7.68, -4.07, 16.11], [-5.76, -5.43, 16.11], [-5.76, -1.36, 18.03], [-7.68, -2.72, 18.03], [-7.68, -4.07, 19.95], [-5.76, -5.43, 19.95], [-5.76, -1.36, 21.87], [-7.68, -2.72, 21.87], [-7.68, -4.07, 23.79], [-5.76, -5.43, 23.79], [-5.78, -1.36, 25.71], [-7.7, -2.7, 25.69], [-7.7, -4.04, 27.64], [-5.79, -5.39, 27.6], [-5.81, -1.13, 29.84], [-7.68, -2.35, 29.27], [-7.67, -3.21, 7.24], [-5.75, -6.28, 7.24], [-7.67, 1.35, 8.46], [-5.75, 0.02, 8.46], [-9.59, -6.79, 10.36], [-7.67, 2.72, 10.36], [-7.68, 1.36, 12.27], [-5.76, 0.0, 12.27], [-9.6, -6.79, 14.19], [-7.68, 2.72, 14.19], [-7.68, 1.36, 16.11], [-5.76, 0.0, 16.11], [-9.6, -6.79, 18.03], [-7.68, 2.72, 18.03], [-7.68, 1.36, 19.95], [-5.76, 0.0, 19.95], [-9.6, -6.79, 21.87], [-7.68, 2.72, 21.87], [-7.68, 1.36, 23.79], [-5.76, 0.0, 23.79], [-5.75, 4.06, 25.7], [-7.67, 2.7, 25.72], [-7.66, 1.4, 27.69], [-5.81, -0.07, 27.68], [-5.64, 3.94, 29.4], [-7.62, 2.67, 29.71], [-7.67, 2.22, 7.24], [-5.75, -0.85, 7.24], [-3.83, -4.08, 8.46], [-9.59, 0.02, 8.46], [-1.91, -1.35, 10.36], [-3.83, -2.71, 10.36], [-3.84, -4.07, 12.27], [-9.6, 0.0, 12.27], [-1.92, -1.36, 14.19], [-3.84, -2.72, 14.19], [-3.84, -4.07, 16.11], [-1.92, -5.43, 16.11], [-1.92, -1.36, 18.03], [-3.84, -2.72, 18.03], [-3.84, -4.07, 19.95], [-1.92, -5.43, 19.95], [-1.92, -1.36, 21.87], [-3.84, -2.72, 21.87], [-3.84, -4.07, 23.79], [-1.92, -5.43, 23.79], [-1.9, -1.37, 25.69], [-3.85, -2.69, 25.69], [-3.87, -4.03, 27.62], [-1.93, -5.38, 27.68], [-1.89, -1.58, 29.38], [-3.98, -2.62, 29.52], [-3.83, -3.21, 7.24], [-9.59, -0.85, 7.24], [-3.83, 1.35, 8.46], [-1.91, 0.02, 8.46], [-5.75, -6.79, 10.36], [-7.67, -8.14, 10.36], [-3.84, 1.36, 12.27], [-1.92, 0.0, 12.27], [-5.76, -6.79, 14.19], [-3.84, 2.72, 14.19], [-3.84, 1.36, 16.11], [-1.92, 0.0, 16.11], [-5.76, -6.79, 18.03], [-7.68, -8.15, 18.03], [-3.84, 1.36, 19.95], [-1.92, 0.0, 19.95], [-5.76, -6.79, 21.87], [-7.68, -8.15, 21.87], [-3.84, 1.36, 23.79], [-1.92, 0.0, 23.79], [-5.77, -6.79, 25.71], [-3.84, 2.69, 25.7], [-3.86, 1.25, 27.56], [-1.92, -0.04, 27.64], [-5.81, -7.01, 29.3], [-3.83, 2.44, 29.53], [-3.83, 2.22, 7.24], [-1.91, -0.85, 7.24], [-3.83, -9.51, 8.46], [-9.59, -5.41, 8.46], [-9.59, -1.35, 10.36], [-3.83, -8.14, 10.36], [-3.84, -9.5, 12.27], [-9.6, -5.43, 12.27], [-9.6, -1.36, 14.19], [-3.84, -8.15, 14.19], [-3.84, -9.5, 16.11], [-9.6, -5.43, 16.11], [-9.6, -1.36, 18.03], [-3.84, -8.15, 18.03], [-3.84, -9.5, 19.95], [-9.6, -5.43, 19.95], [-9.6, -1.36, 21.87], [-3.84, -8.15, 21.87], [-3.84, -9.5, 23.79], [-9.6, -5.43, 23.79], [-9.62, -1.33, 25.74], [-3.84, -8.15, 25.72], [-3.83, -9.54, 27.64], [-9.58, -5.43, 27.6], [-9.6, -1.14, 29.75], [-3.73, -8.02, 29.38], [-3.83, -8.64, 7.24], [-9.59, -6.28, 7.24], [-11.33, -5.06, 50.36], [-9.41, -4.15, 49.16], [-6.55, 3.95, 48.0], [-4.57, -8.63, 48.0], [-3.65, -5.96, 46.79], [-9.4, -4.15, 46.81], [-7.48, -3.24, 45.61], [-9.4, 0.37, 45.56], [-8.44, -5.97, 44.38], [-10.37, -2.33, 44.38], [-5.56, -6.86, 43.16], [-11.32, -5.05, 43.17], [-9.4, -4.15, 41.97], [-3.65, -5.96, 41.95], [-6.52, 4.0, 40.74], [-4.6, -8.67, 40.75], [-3.64, -5.96, 39.52], [-9.4, -4.15, 39.54], [-7.48, -3.24, 38.34], [-9.41, 0.38, 38.32], [-8.47, -5.93, 37.11], [-10.37, -2.36, 37.09], [-5.55, -6.87, 35.91], [-11.36, -5.02, 35.83], [-9.42, -4.15, 34.69], [-3.65, -5.95, 34.71], [-6.5, -4.95, 33.54], [-8.57, -1.52, 33.41], [-3.71, -5.83, 32.34], [-4.04, -3.8, 30.72], [-3.65, -1.44, 50.36], [-1.73, -0.53, 49.16], [-2.71, -3.29, 48.0], [-4.57, 0.42, 48.0], [-7.49, -7.77, 46.79], [-1.72, -0.53, 46.81], [-11.32, -5.05, 45.61], [-5.56, -6.87, 45.56], [-8.44, 3.09, 44.38], [-2.69, 1.29, 44.38], [-5.56, 2.19, 43.16], [-3.64, -1.43, 43.17], [-1.72, -0.53, 41.97], [-7.49, -7.77, 41.95], [-2.68, -3.24, 40.74], [-4.6, 0.38, 40.75], [-7.48, -7.77, 39.52], [-1.72, -0.53, 39.54], [-11.32, -5.05, 38.34], [-5.57, -6.86, 38.32], [-8.44, 3.11, 37.08], [-2.67, 1.25, 37.1], [-5.58, 2.17, 35.91], [-3.62, -1.45, 35.83], [-1.71, -0.54, 34.62], [-7.49, -7.76, 34.78], [-6.52, 3.92, 33.49], [-4.74, -8.61, 33.3], [-7.58, -7.54, 32.44], [-5.82, -6.16, 30.81], [-7.49, -3.25, 50.36], [-5.57, -2.34, 49.16], [-6.55, -5.1, 48.0], [-8.41, -1.39, 48.0], [-7.49, 1.28, 46.79], [-5.56, -2.34, 46.81], [-3.64, -1.43, 45.61], [-5.56, 2.18, 45.56], [-4.6, -4.16, 44.38], [-6.53, -0.52, 44.38], [-9.4, 0.38, 43.16], [-7.48, -3.24, 43.17], [-5.56, -2.34, 41.97], [-7.49, 1.28, 41.95], [-6.52, -5.05, 40.74], [-8.44, -1.43, 40.75], [-7.48, 1.28, 39.52], [-5.56, -2.34, 39.54], [-3.64, -1.43, 38.34], [-5.57, 2.19, 38.32], [-4.61, -4.13, 37.09], [-6.5, -0.56, 37.12], [-9.4, 0.38, 35.89], [-7.51, -3.2, 35.89], [-5.57, -2.31, 34.72], [-7.44, 1.18, 34.73], [-2.48, -3.28, 33.4], [-4.61, 0.38, 33.42], [-7.36, 0.97, 32.34], [-9.08, -6.01, 30.75]], "relaxed_positions_A": [[-7.67, -4.08, 8.46], [-5.75, -5.41, 8.46], [-5.75, -1.35, 10.36], [-7.67, -2.71, 10.36], [-7.68, -4.07, 12.27], [-5.76, -5.43, 12.27], [-5.76, -1.36, 14.19], [-7.68, -2.72, 14.19], [-7.68, -4.07, 16.11], [-5.76, -5.43, 16.11], [-5.76, -1.36, 18.03], [-7.68, -2.72, 18.03], [-7.68, -4.07, 19.95], [-5.76, -5.43, 19.95], [-5.76, -1.36, 21.87], [-7.68, -2.72, 21.87], [-7.68, -4.07, 23.79], [-5.76, -5.43, 23.79], [-5.78, -1.35, 25.72], [-7.69, -2.7, 25.7], [-7.68, -4.05, 27.66], [-5.77, -5.42, 27.65], [-5.78, -1.11, 29.87], [-7.65, -2.27, 29.18], [-7.67, -3.21, 7.24], [-5.75, -6.28, 7.24], [-7.67, 1.35, 8.46], [-5.75, 0.02, 8.46], [-9.59, -6.79, 10.36], [-7.67, 2.72, 10.36], [-7.68, 1.36, 12.27], [-5.76, 0.0, 12.27], [-9.6, -6.79, 14.19], [-7.68, 2.72, 14.19], [-7.68, 1.36, 16.11], [-5.76, 0.0, 16.11], [-9.6, -6.79, 18.03], [-7.68, 2.72, 18.03], [-7.68, 1.36, 19.95], [-5.76, 0.0, 19.95], [-9.6, -6.79, 21.87], [-7.68, 2.72, 21.87], [-7.68, 1.36, 23.79], [-5.76, 0.0, 23.79], [-5.74, 4.08, 25.71], [-7.64, 2.71, 25.72], [-7.67, 1.41, 27.67], [-5.82, -0.07, 27.7], [-5.58, 3.94, 29.37], [-7.54, 2.65, 29.74], [-7.67, 2.22, 7.24], [-5.75, -0.85, 7.24], [-3.83, -4.08, 8.46], [-9.59, 0.02, 8.46], [-1.91, -1.35, 10.36], [-3.83, -2.71, 10.36], [-3.84, -4.07, 12.27], [-9.6, 0.0, 12.27], [-1.92, -1.36, 14.19], [-3.84, -2.72, 14.19], [-3.84, -4.07, 16.11], [-1.92, -5.43, 16.11], [-1.92, -1.36, 18.03], [-3.84, -2.72, 18.03], [-3.84, -4.07, 19.95], [-1.92, -5.43, 19.95], [-1.92, -1.36, 21.87], [-3.84, -2.72, 21.87], [-3.84, -4.07, 23.79], [-1.92, -5.43, 23.79], [-1.88, -1.38, 25.69], [-3.84, -2.68, 25.68], [-3.84, -4.05, 27.57], [-1.9, -5.39, 27.66], [-1.85, -1.69, 29.27], [-3.98, -2.66, 29.5], [-3.83, -3.21, 7.24], [-9.59, -0.85, 7.24], [-3.83, 1.35, 8.46], [-1.91, 0.02, 8.46], [-5.75, -6.79, 10.36], [-7.67, -8.14, 10.36], [-3.84, 1.36, 12.27], [-1.92, 0.0, 12.27], [-5.76, -6.79, 14.19], [-3.84, 2.72, 14.19], [-3.84, 1.36, 16.11], [-1.92, 0.0, 16.11], [-5.76, -6.79, 18.03], [-7.68, -8.15, 18.03], [-3.84, 1.36, 19.95], [-1.92, 0.0, 19.95], [-5.76, -6.79, 21.87], [-7.68, -8.15, 21.87], [-3.84, 1.36, 23.79], [-1.92, 0.0, 23.79], [-5.76, -6.79, 25.72], [-3.84, 2.69, 25.71], [-3.86, 1.23, 27.56], [-1.88, -0.02, 27.63], [-5.72, -7.06, 29.31], [-3.79, 2.43, 29.5], [-3.83, 2.22, 7.24], [-1.91, -0.85, 7.24], [-3.83, -9.51, 8.46], [-9.59, -5.41, 8.46], [-9.59, -1.35, 10.36], [-3.83, -8.14, 10.36], [-3.84, -9.5, 12.27], [-9.6, -5.43, 12.27], [-9.6, -1.36, 14.19], [-3.84, -8.15, 14.19], [-3.84, -9.5, 16.11], [-9.6, -5.43, 16.11], [-9.6, -1.36, 18.03], [-3.84, -8.15, 18.03], [-3.84, -9.5, 19.95], [-9.6, -5.43, 19.95], [-9.6, -1.36, 21.87], [-3.84, -8.15, 21.87], [-3.84, -9.5, 23.79], [-9.6, -5.43, 23.79], [-9.61, -1.33, 25.74], [-3.84, -8.16, 25.74], [-3.82, -9.46, 27.72], [-9.6, -5.4, 27.62], [-9.59, -1.13, 29.71], [-3.71, -8.19, 29.7], [-3.83, -8.64, 7.24], [-9.59, -6.28, 7.24], [-11.39, -5.1, 50.32], [-9.46, -4.19, 49.13], [-6.6, 3.91, 47.97], [-4.62, -8.67, 47.97], [-3.7, -6.0, 46.76], [-9.45, -4.19, 46.78], [-7.53, -3.28, 45.58], [-9.46, 0.33, 45.53], [-8.49, -6.01, 44.35], [-10.42, -2.37, 44.35], [-5.62, -6.9, 43.13], [-11.37, -5.09, 43.14], [-9.45, -4.19, 41.94], [-3.7, -6.0, 41.92], [-6.57, 3.96, 40.71], [-4.65, -8.71, 40.72], [-3.7, -6.0, 39.49], [-9.45, -4.19, 39.51], [-7.53, -3.28, 38.31], [-9.46, 0.34, 38.29], [-8.52, -5.97, 37.09], [-10.42, -2.39, 37.08], [-5.6, -6.91, 35.88], [-11.4, -5.09, 35.84], [-9.48, -4.2, 34.68], [-3.69, -5.99, 34.66], [-6.55, -5.0, 33.53], [-8.6, -1.59, 33.4], [-3.74, -5.97, 32.27], [-4.1, -3.86, 30.66], [-3.7, -1.48, 50.32], [-1.78, -0.57, 49.13], [-2.76, -3.33, 47.97], [-4.62, 0.38, 47.97], [-7.54, -7.81, 46.76], [-1.77, -0.57, 46.78], [-11.37, -5.09, 45.58], [-5.61, -6.91, 45.53], [-8.49, 3.05, 44.35], [-2.74, 1.25, 44.35], [-5.62, 2.15, 43.13], [-3.69, -1.47, 43.14], [-1.77, -0.57, 41.94], [-7.54, -7.81, 41.92], [-2.73, -3.28, 40.71], [-4.65, 0.34, 40.72], [-7.54, -7.81, 39.49], [-1.77, -0.57, 39.51], [-11.37, -5.09, 38.31], [-5.62, -6.9, 38.29], [-8.5, 3.06, 37.07], [-2.73, 1.22, 37.08], [-5.64, 2.13, 35.87], [-3.68, -1.49, 35.82], [-1.77, -0.58, 34.62], [-7.56, -7.78, 34.77], [-6.58, 3.9, 33.45], [-4.79, -8.68, 33.42], [-7.61, -7.58, 32.43], [-5.89, -6.21, 30.83], [-7.55, -3.29, 50.32], [-5.62, -2.38, 49.13], [-6.6, -5.14, 47.97], [-8.46, -1.43, 47.97], [-7.54, 1.24, 46.76], [-5.61, -2.38, 46.78], [-3.69, -1.47, 45.58], [-5.61, 2.15, 45.53], [-4.65, -4.2, 44.35], [-6.58, -0.56, 44.35], [-9.46, 0.34, 43.13], [-7.53, -3.28, 43.14], [-5.61, -2.38, 41.94], [-7.54, 1.24, 41.92], [-6.57, -5.09, 40.71], [-8.49, -1.47, 40.72], [-7.54, 1.24, 39.49], [-5.61, -2.38, 39.51], [-3.69, -1.47, 38.31], [-5.62, 2.15, 38.29], [-4.65, -4.17, 37.08], [-6.55, -0.59, 37.09], [-9.46, 0.33, 35.84], [-7.56, -3.25, 35.88], [-5.61, -2.37, 34.69], [-7.51, 1.14, 34.69], [-2.59, -3.31, 33.37], [-4.65, 0.34, 33.39], [-7.43, 0.9, 32.3], [-9.03, -6.03, 30.75]], "largest_force_eV_per_A": 0.031}, "notes_on_the_results": {"warnings": ["Alone, the slab of Si has states deep in its gap, as a face that isn't fully reconstructed does. Its bare levels, the dipole and the work may therefore be far from a real surface's, and so may the line-up where the crystals hardly bond.", "The joined cell has rearranged, moving an atom of F in LaSeF by 2.7 Å, and another search could end elsewhere.", "The crystals have begun to react or mix, and the values include that. These atoms have lost at least half of their shortest bonds to their own crystal, and are bonded to the other: 2 F of LaSeF (from La to Si) and 1 La of LaSeF (from F to Si)."]}, "run_times": ["structure search with the learned potential PET-MAD and D3 (220 atoms): 903 s on 16 vCPUs (AMD EPYC).", "r²SCAN+rVV10 potentials and edges of a bulk crystal in our DFT code, 2 runs (2 to 6 atoms): 5 to 6 s each on 16 vCPUs (AMD EPYC, Intel Xeon).", "HSE06 band edges of a bulk crystal in our DFT code, 2 runs (2 to 6 atoms): 6 to 10 s each on 16 vCPUs (AMD EPYC, Intel Xeon).", "r²SCAN+rVV10 relaxation of a slab in our DFT code, 3 runs (90 to 220 atoms): 139 to 932 s each on 16 vCPUs (AMD EPYC, Intel Xeon).", "r²SCAN+rVV10 single point of a slab in our DFT code, 3 runs (90 to 220 atoms): 44 to 525 s each on 16 vCPUs (AMD EPYC, Intel Xeon)."]}